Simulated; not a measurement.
{"formula": "FrYCuS3", "space_group": "Cmcm", "property": "magnetic ground state among collinear orders", "method": {"name": "r²SCAN+rVV10", "program": "dft", "known_error": "On metals with no moment on V to Ni or in an f shell in our tests, it told rightly whether a magnet has a net moment or is an antiferromagnet in 4 of 7, gave moments to 7 of 18 that have no magnetic order, and made weak magnets' moments several times too large."}, "notes": ["The moments are spins alone, and a site's is that within a sphere whose radius is about 0.4 of its atom's shortest bond.", "A label such as S1 counts that element's sites, in the structure's order.", "The values with spin–orbit coupling rest on a further run, with no atom moved and the spins started along c. All the others leave it out.", "Nearly all the compounds of Fr from which the hull is built are copies of like elements' compounds, so a missing competing phase is likelier than usual.", "r²SCAN+rVV10 can give a metal moments that are too large, or that the real one lacks, and can choose the wrong order."], "caution": "Some of these results are doubtful; see the notes after them.", "structure": {"cell": {"a": 4.014, "b": 15.053, "c": 10.623}, "sites": [["Fr", "4c", 0, 0.2661, 0.25], ["Y", "4a", 0, 0, 0], ["Cu", "4c", 0, 0.5487, 0.25], ["S", "4c", 0, 0.9669, 0.25], ["S", "8f", 0, 0.3841, 0.5579]], "relaxed_in": "r²SCAN+rVV10", "starting_structure": "a guess, made by putting other elements into another crystal's structure, with its cell estimated from like compounds, by learned potentials and a fit to DFT's volumes"}, "values": {"magnetic_order": "antiferromagnetic", "kind_of_order_is_decided_in_this_method": false, "net_moment_μB_per_formula_unit": 0.0, "site_moments_μB": {"Cu": [0.38, -0.38], "S1": [0.17, -0.17], "S2": [0.1, -0.1]}, "with_spin_orbit": {"sizes_of_spin_moments_μB": {"Cu": 0.38, "S": 0.12}}, "without_it_on_the_same_k_points": {"sizes_of_spin_moments_μB": {"Cu": 0.38, "S": 0.12}}, "list_of_orders": [{"order": "the ground state's order (spins opposed in none of the Cu–Cu pairs at 4.01 Å, none at 5.51 Å and all at 7.79 Å)", "energy_meV_per_magnetic_atom": -1.3}, {"order": "parallel spins", "energy_meV_per_magnetic_atom": 0}, {"order": "spins opposed in none of the Cu–Cu pairs at 4.01 Å, half at 5.51 Å and none at 7.79 Å", "energy_meV_per_magnetic_atom": 0.9}, {"order": "spins opposed in none of the Cu–Cu pairs at 4.01 Å, half at 5.51 Å and all at 7.79 Å", "energy_meV_per_magnetic_atom": 1.6}, {"order": "spins opposed in all of the Cu–Cu pairs at 4.01 Å, half at 5.51 Å and half at 7.79 Å", "energy_meV_per_magnetic_atom": 3.1}]}, "ground_state": {"method": "r²SCAN+rVV10", "program": "dft", "energy_above_hull_meV_per_atom": 27}, "notes_on_the_results": {"notes": ["By their coarse meshes of k-points, the list's energies can be several meV off.", "The magnetic order is undecided, since the lowest states are too close to rank with confidence. One of them has a net moment of 1.0 μB per formula unit, and the values are for another. Spins are parallel out to 6.82 Å, and opposed in all of the Cu–Cu pairs at 7.79 Å and in none at 8.03 Å. The spins form alternating (012) layers, 2.5 Å apart.", "This is the lowest state found from ten collinear starts. The list's distances and energies, per Cu, are from rougher runs with fewer k-points, on the structure relaxed from parallel spins. With the full k-points, and relaxed only where that promised a gain, this state lies 1.1 meV per Cu below parallel spins. Relaxing this order promised next to no gain, so its structure is the one to which the parallel start relaxed. The list leaves out further states, from +2.4 up."]}}